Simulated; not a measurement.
{"series": "Adsorption of XeF2 on hydroxylated HfO₂", "what_changes": "its form and face", "about": "These values are gathered from the members' own records, and the series may have further members that aren't given here. A pair of members is compared in the methods that have both. The methods disagree on it if two put it in opposite orders, each by more than any stated margin, and it's otherwise too close to tell if one is within that margin. Signs are counted likewise. A percentage is null where the mean size is within the margin. Agreement between methods doesn't show that they're right.", "quantities": [{"quantity": "adsorption energy, in eV", "methods_and_checks": ["Plane-wave PAW DFT, with one adsorbate in a periodic slab's cell. A learned potential proposed the poses, r²SCAN+rVV10 relaxed the best, and the other functionals took its lowest structure, which they relaxed again on metals and left as it was elsewhere, so another form may be lower in them. Each value is for the lowest structure found in which the adsorbate stays whole, counted from the clean slab and the free adsorbate, and is negative for binding. A member that reacted in every start, or in effect in its lowest structure, is missing. Reactions weren't searched for and no barrier was calculated, so a member with no remark on a lower product may be only metastable too. Members can also differ in their cell, as each one's coverage shows, and unlike surfaces in their slab's thickness and in how fully they're ended."], "members": [{"member": "hydroxylated monoclinic HfO₂(-111), with 2.3 terminal OH and 2.3 bridging OH per nm²", "note": "0.8 per nm²; F bonded to the surface's Hf at 2.26 Å; the search also met a lower product of a reaction, at -3.61 eV in r²SCAN+rVV10; its class is unchecked against measurements", "r²SCAN+rVV10": -1.05, "rev-vdW-DF2": -0.85, "RPBE-D3": -0.72, "HSE06-D3": -1.0, "ωB97M-V": -1.11}, {"member": "hydroxylated monoclinic HfO₂(001), with 7.6 bridging OH per nm²", "note": "0.9 per nm²; F bonded to the surface's Hf at 2.35 Å; the search also met a lower product of a reaction, at -1.86 eV in r²SCAN+rVV10; its class is unchecked against measurements", "r²SCAN+rVV10": -0.81, "rev-vdW-DF2": -0.63, "RPBE-D3": -0.52, "HSE06-D3": -0.72, "ωB97M-V": -0.83}, {"member": "amorphous HfO₂ with 6.7 OH per nm²", "note": "0.8 per nm²; F bonded to the surface's Hf at 2.46 Å, hydrogen-bonded, reaching below the outermost atoms; the search also met a lower product of a reaction, at -3.09 eV in r²SCAN+rVV10; its class is unchecked against measurements", "r²SCAN+rVV10": -0.74, "rev-vdW-DF2": -0.56, "RPBE-D3": -0.42, "HSE06-D3": -0.65, "ωB97M-V": -0.72}], "agreement": {"margin": 0.05, "all methods": {"on_each_member's_sign": {"agree": 3, "disagree": 0}, "on_each_pair's_order": {"agree": 3, "disagree": 0}}, "rev-vdW-DF2 against r²SCAN+rVV10": {"on_each_member's_sign": {"agree": 3, "disagree": 0}, "on_each_pair's_order": {"agree": 3, "disagree": 0}, "mean_difference": 0.187, "mean_absolute_difference_as_percent_of_the_mean_size": 21.5, "mean_absolute_difference_in_changes_between_members_as_percent_of_their_mean_size": 6.5}, "RPBE-D3 against r²SCAN+rVV10": {"on_each_member's_sign": {"agree": 3, "disagree": 0}, "on_each_pair's_order": {"agree": 3, "disagree": 0}, "mean_difference": 0.313, "mean_absolute_difference_as_percent_of_the_mean_size": 36.2, "mean_absolute_difference_in_changes_between_members_as_percent_of_their_mean_size": 12.9}, "HSE06-D3 against r²SCAN+rVV10": {"on_each_member's_sign": {"agree": 3, "disagree": 0}, "on_each_pair's_order": {"agree": 3, "disagree": 0}, "mean_difference": 0.0767, "mean_absolute_difference_as_percent_of_the_mean_size": 8.8, "mean_absolute_difference_in_changes_between_members_as_percent_of_their_mean_size": 12.9}, "ωB97M-V against r²SCAN+rVV10": {"on_each_member's_sign": {"agree": 3, "disagree": 0}, "on_each_pair's_order": {"agree": 3, "disagree": 0}, "mean_difference": -0.02, "mean_absolute_difference_as_percent_of_the_mean_size": 3.8, "mean_absolute_difference_in_changes_between_members_as_percent_of_their_mean_size": 25.8}}}]}